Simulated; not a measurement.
{"material": "R-3c PrAlO₃(10-14) on P-4m2 InGaSb₂(100) [zincblende (110)]", "family": "junctions of semiconductors and insulators", "design": {"substrate": "InGaSb2", "film": "PrAlO3", "fit": 1}, "method": "One abrupt interface between two stoichiometric slabs in vacuum, at 0 K, with the film strained to the substrate. Indices are on the axes of each space group's standard setting. Each crystal was relaxed beforehand in r²SCAN+rVV10 in VASP. The learned potential PET-MAD ranked its faces and endings, and with D3 chose the arrangement, and but for magnetic metals and some other magnets set the film's thinning and inner displacements and each slab's far face, which DFT holds as they are. r²SCAN+rVV10 in our DFT code (PAW, 480 eV, dipole correction) relaxed up to 6 Å on each side of the interface, and the same atoms of each slab alone, for up to three pairs of endings. The values are those of the pair with the highest work of separation less the cost of its two cuts, which is the potential's less what the bare slabs gain in DFT. Band edges are those of the unstrained bulk crystals in HSE06, plus any spin–orbit shift from r²SCAN in VASP, lined up by the atoms' potentials in each slab's middle, and followed to the interface along any field there.", "check_against_measurements": {"summary": "The valence offsets were compared with published measurements on 103 pairs, whatever face was measured, and the conduction offsets on 40, many of them derived from measured gaps. They were 0.91 and 0.93 eV off (root mean square). Half of the valence offsets were within 0.38 eV, but 19 missed by over 1 eV, and the worst by 3.9 eV. Sorted afterwards, those with a face that is said to be made neutral by a partly filled plane, or with a warning of a field, did no better than predicting no change, and those with a gap of over 6 eV were about 1.2 eV off. The work and the dipole are unchecked. About a fifth of the library was added after this comparison: most of its magnets, ordered alloys and semimetals, every crystal of over 24 atoms, and those with Pr, Nd or a noble gas.", "properties": {"valence offset": {"bar": "missed, with a mean error in a change of 0.92 eV, against a bar of 0.35 and 1.76 for predicting no change", "least_change_taken_as_resolved": "0.95 eV"}, "conduction offset": {"bar": "missed, with a mean error in a change of 0.70 eV, against a bar of 0.35 and 1.42 for predicting no change", "least_change_taken_as_resolved": "0.95 eV"}}}, "warnings": ["Under this face, InGaSb₂'s ordered cell has planes with unlike shares of In and Ga, where a random alloy's are alike. So its bare levels and the values belong to this ordering and ending, and needn't be the alloy's.", "The 4f electrons of Pr are held in the core, as for a trivalent atom, by pslibrary's PAW files with an added f projector that was set by agreement with VASP.", "InGaSb₂ is a small ordered cell, which stands for a crystal whose mixed atoms are usually disordered. Its gap and band edges may differ from a random one's by a few tenths of an eV.", "In real PrAlO₃, 4f levels can lie inside this gap, which may then be narrower by over 1 eV, with a higher valence edge, and neither code has them.", "Nothing tests how far the two crystals would react in time, or whether this interface could be grown. Other faces, endings or oxygen contents can give very different values."], "caution": "Some of these results are doubtful; see the notes after them.", "substrate": {"formula": "InGaSb2", "space_group": "P-4m2", "lattice_lengths_A": [4.445, 4.445, 6.388], "face": "(100)", "cells_in_the_ending": 1, "outer_planes_before_relaxing": "GaSb, InSb at 2.2 Å", "on_the_relaxed_bare_face": "each element's outermost atom lies at a depth of 0.0 Å for Sb, 0.9 Å for Ga and 2.4 Å for In", "hse06_gap_eV": 0.11, "r2scan_rvv10_gap_without_spin_orbit_coupling_eV": 0.06, "spin_orbit_coupling_included": true, "bare_ionisation_energy_eV": 4.59, "bare_electron_affinity_eV": 4.47}, "film": {"formula": "PrAlO3", "space_group": "R-3c", "lattice_lengths_A": [5.335, 5.335, 12.949], "face": "(10-14)", "cells_in_the_ending": 1, "outer_planes_before_relaxing": "O₂, Pr₂Al₂O₂ at 1.2 Å, O₄ at 2.5 Å (the cut goes through a plane of O₄, and leaves it partly filled, with O₂)", "on_the_relaxed_bare_face": "each element's outermost atom lies at a depth of 0.0 Å for O, 0.9 Å for Pr and 1.1 Å for Al", "note": "The lattice lengths are the unstrained crystal's, and the bare levels the strained film's.", "hse06_gap_eV": 5.44, "r2scan_rvv10_gap_without_spin_orbit_coupling_eV": 4.48, "spin_orbit_coupling_included": true, "bare_ionisation_energy_eV": 7.73, "bare_electron_affinity_eV": 2.28}, "fit": "2 cells of PrAlO₃(10-14) on 3 of InGaSb₂(100), with [20-2-1] along [011], in 85.2 Å² and 200 atoms; the film is strained by +3.9% and +2.1% in the plane and −1.5% along its normal", "values": {"valence_offset_eV": -3.97, "conduction_offset_eV": 1.36, "work_of_separation_J_per_m2": 0.79, "shortest_distance_across_A": 1.94, "interface_dipole_eV": -0.83, "alignment": "straddling (type I), with the lower conduction edge in InGaSb₂ and the higher valence edge in InGaSb₂"}, "standard_errors": {"work_of_separation_J_per_m2": 0.01, "valence_offset_eV": 0.07, "conduction_offset_eV": 0.07, "interface_dipole_eV": 0.14, "shortest_distance_across_A": 0.12}, "definitions": {"valence_offset_eV": "The film's valence edge less the substrate's.", "conduction_offset_eV": "The film's conduction edge less the substrate's.", "work_of_separation_J_per_m2": "The energy to part the interface into two relaxed slabs, with the film still strained.", "shortest_distance_across_A": "The shortest distance between an atom of the substrate and one of the film.", "interface_dipole_eV": "How far joining raises the film's levels against the substrate's, from where a common vacuum level puts them.", "standard_errors": "Rough allowances for tied endings, a field in a slab, charge in r²SCAN's bands or a semimetal's gap on the k-mesh. They aren't statistical, and leave out the method's own error."}, "search": ["the learned potential PET-MAD, with D3's dispersion, relaxed 32 placings of 2 pairs of endings, and has a work of separation of 0.82 J/m² for this one", "InGaSb₂ ends, before relaxing and in one cell of its face, in GaSb, InSb at 2.2 Å", "PrAlO₃ ends, before relaxing and in one cell of its face, in O₂, Pr₂Al₂O₂ at 1.2 Å, O₄ at 2.5 Å (the cut goes through a plane of O₄, and leaves it partly filled, with O₂)", "InGaSb₂'s indices are on its ordered cell's axes, and its (100) is the (110) face of its parent zincblende", "the potential has no spin, and was given La in place of Pr"], "other_endings": ["in the same DFT with InGaSb₂ ending in InSb, GaSb at 2.2 Å, which ranks 0.01 J/m² behind: valence offset −3.84 eV, conduction offset +1.49 eV, dipole −0.55 eV and work of separation 0.78 J/m², with a bare ionisation energy of 4.44 eV for InGaSb₂ and O–In nearest across (its joined cell's furthest atom, of In, moved 0.76 Å)", "another pair of endings ties with the first, in this ranking or in the potential's alone, so its values could have come first"], "bonding": "shortest distance across 1.94 Å (O–Ga, the film's atom first); contacts within 1.17 times their covalent radii and 0.7 Å of both atoms' shortest: O–Ga 3.5 per nm² at 1.94–1.95 Å, Al–Sb 1.2 per nm² at 2.95 Å, Pr–Sb 3.5 per nm² at 3.11–3.50 Å", "structure": {"cell_A": [[4.445, 6.388, 0.0], [-8.889, 6.388, 0.0], [0.0, 0.0, 53.76]], "symbols": "In Sb Ga Sb In Sb Ga Sb In Sb Ga Sb In Sb Ga Sb In Sb Ga Sb In Sb Ga Sb In Sb Ga Sb In Sb Ga Sb In Sb Ga Sb In Sb Ga Sb In Sb Ga Sb In Sb Ga Sb In Sb Ga Sb In Sb Ga Sb In Sb Ga Sb O O Pr Pr Al Al O O O O O O Pr Pr Al Al O O O O O O Pr Pr Al Al O O O O O O Pr Pr Al Al O O O O O O Pr Pr Al Al O O O O O O Pr Pr Al Al O O O O O O Pr Pr Al Al O O O O O O Pr Pr Al Al O O O O O O Pr Pr Al Al O O O O O O Pr Pr Al Al O O O O O O Pr Pr Al Al O O O O O O Pr Pr Al Al O O O O O O Pr Pr Al Al O O O O O O Pr Pr Al Al O O O O", "substrate_atoms": 60, "positions_from_the_learned_potential_A": [[-4.45, 5.94, 7.77], [-2.23, 10.85, 7.02], [-2.22, 9.63, 9.4], [-4.44, 8.14, 9.46], [-4.44, 6.39, 11.68], [-2.22, 11.07, 11.68], [-2.22, 9.58, 13.9], [-4.44, 8.1, 13.9], [-4.44, 6.39, 16.13], [-2.22, 11.07, 16.13], [-2.22, 9.58, 18.35], [-4.44, 8.1, 18.35], [-4.44, 6.39, 20.57], [-2.22, 11.07, 20.57], [-2.22, 9.55, 22.8], [-4.49, 8.12, 22.77], [-4.47, 6.29, 24.89], [-2.32, 11.06, 24.98], [-2.27, 9.39, 27.07], [-4.31, 7.56, 27.34], [-4.45, 12.33, 7.77], [2.22, 4.46, 7.02], [2.23, 3.25, 9.4], [0.0, 1.75, 9.46], [0.0, 0.0, 11.68], [2.22, 4.68, 11.68], [2.22, 3.19, 13.9], [0.0, 1.71, 13.9], [0.0, 0.0, 16.13], [2.22, 4.68, 16.13], [2.22, 3.19, 18.35], [0.0, 1.71, 18.35], [0.0, 0.0, 20.57], [2.22, 4.68, 20.57], [2.21, 3.27, 22.88], [0.02, 1.74, 22.71], [4.28, 6.3, 24.8], [2.21, 4.51, 25.25], [-6.69, 8.74, 27.09], [-0.29, 1.73, 26.84], [-0.01, 5.94, 7.77], [-2.23, 4.46, 7.02], [-2.22, 3.25, 9.4], [0.0, 8.14, 9.46], [-0.0, 6.39, 11.68], [-2.22, 4.68, 11.68], [-2.22, 3.19, 13.9], [-0.0, 8.1, 13.9], [-0.0, 6.39, 16.13], [-2.22, 4.68, 16.13], [-2.22, 3.19, 18.35], [-0.0, 8.1, 18.35], [-0.0, 6.39, 20.57], [-2.22, 4.68, 20.57], [-2.19, 3.2, 22.77], [0.05, 8.09, 22.83], [0.19, 6.5, 25.18], [-2.11, 4.88, 24.82], [-2.21, 3.63, 27.1], [0.15, 8.28, 27.4], [-0.3, 8.61, 46.73], [-4.22, 6.64, 46.74], [-2.26, 7.59, 45.84], [-4.52, 4.42, 45.84], [-0.98, 4.29, 45.67], [0.89, 7.74, 45.67], [-0.11, 6.04, 45.76], [-6.66, 5.95, 45.72], [-2.19, 9.87, 44.74], [-2.41, 5.25, 44.75], [-4.6, 6.96, 44.16], [0.12, 8.33, 44.16], [-2.26, 2.81, 43.12], [-0.06, 6.02, 43.13], [-1.16, 9.21, 43.13], [-3.38, 6.01, 43.13], [-4.57, 4.47, 43.17], [-2.19, 7.54, 43.13], [-2.2, 5.04, 41.98], [-2.43, 10.04, 41.98], [-0.13, 8.61, 41.63], [-4.31, 6.76, 41.62], [-2.27, 7.62, 40.48], [-4.49, 4.42, 40.49], [-1.16, 4.42, 40.49], [1.07, 7.62, 40.49], [-0.17, 6.13, 40.52], [-6.58, 5.91, 40.45], [-2.27, 9.82, 39.29], [-2.4, 5.2, 39.29], [-4.47, 7.03, 39.07], [0.1, 8.46, 39.07], [-2.26, 2.85, 37.87], [-0.03, 6.03, 37.88], [-1.14, 9.23, 37.88], [-3.37, 6.04, 37.88], [-4.61, 4.55, 37.91], [-2.13, 7.53, 37.84], [-2.25, 5.05, 36.68], [-2.38, 10.01, 36.68], [-0.02, 8.65, 36.46], [-4.33, 6.88, 36.46], [-2.24, 7.66, 35.26], [-4.46, 4.46, 35.27], [-1.13, 4.46, 35.26], [1.09, 7.65, 35.26], [-0.15, 6.17, 35.3], [-6.56, 5.95, 35.23], [-2.19, 9.86, 34.07], [-2.38, 5.28, 34.03], [-4.51, 7.04, 33.77], [0.13, 8.43, 33.76], [-2.24, 2.85, 32.63], [-0.04, 6.06, 32.65], [-1.12, 9.28, 32.6], [-3.37, 6.06, 32.59], [-4.57, 4.56, 32.61], [-2.14, 7.58, 32.53], [-2.3, 5.12, 31.37], [-2.35, 10.1, 31.49], [-0.12, 8.67, 31.0], [-4.29, 6.83, 30.98], [-2.14, 7.68, 29.99], [-4.47, 4.55, 29.85], [-1.22, 4.46, 30.09], [-3.25, 10.82, 30.13], [-0.16, 6.09, 30.11], [-6.63, 6.06, 30.02], [-2.2, 10.06, 28.86], [-2.2, 4.82, 28.61], [-4.74, 11.81, 46.73], [0.22, 3.45, 46.74], [2.19, 4.39, 45.84], [-0.07, 1.23, 45.84], [-5.42, 7.48, 45.67], [-3.55, 10.93, 45.67], [-4.55, 9.24, 45.76], [-2.22, 2.76, 45.72], [2.25, 6.68, 44.74], [-6.85, 8.44, 44.75], [-0.15, 3.77, 44.16], [-4.33, 11.53, 44.16], [-6.7, 6.0, 43.12], [-4.51, 9.21, 43.13], [3.29, 6.02, 43.13], [1.06, 2.82, 43.13], [-0.13, 1.28, 43.17], [2.26, 4.35, 43.13], [-6.64, 8.23, 41.98], [2.01, 6.85, 41.98], [-4.57, 11.8, 41.63], [0.13, 3.56, 41.62], [2.17, 4.43, 40.48], [-0.05, 1.22, 40.49], [-5.6, 7.62, 40.49], [-3.38, 10.81, 40.49], [-4.62, 9.32, 40.52], [-2.14, 2.72, 40.45], [2.18, 6.63, 39.29], [-6.84, 8.39, 39.29], [-0.03, 3.84, 39.07], [-4.35, 11.65, 39.07], [-6.7, 6.05, 37.87], [-4.48, 9.23, 37.88], [3.3, 6.04, 37.88], [1.08, 2.84, 37.88], [-0.16, 1.36, 37.91], [2.32, 4.33, 37.84], [-6.7, 8.24, 36.68], [2.06, 6.81, 36.68], [-4.46, 11.84, 36.46], [0.11, 3.69, 36.46], [2.2, 4.47, 35.26], [-0.02, 1.26, 35.27], [-5.58, 7.65, 35.26], [-3.35, 10.85, 35.26], [-4.59, 9.36, 35.3], [-2.11, 2.75, 35.23], [2.26, 6.67, 34.12], [-6.84, 8.47, 34.09], [-0.06, 3.84, 33.79], [-4.3, 11.63, 33.79], [-6.67, 6.1, 32.63], [-4.47, 9.29, 32.66], [3.3, 6.08, 32.66], [1.1, 2.86, 32.63], [-0.12, 1.34, 32.65], [2.31, 4.39, 32.61], [-6.59, 8.31, 31.54], [1.98, 6.88, 31.6], [-4.52, 11.83, 31.09], [0.14, 3.64, 31.08], [2.23, 4.55, 30.02], [-0.04, 1.27, 29.98], [-5.64, 7.81, 30.05], [1.22, 7.55, 30.03], [-4.53, 9.41, 30.13], [-2.08, 2.7, 30.16], [2.44, 6.57, 29.09], [-6.87, 8.77, 29.0]], "relaxed_positions_A": [[-4.45, 5.94, 7.77], [-2.23, 10.85, 7.02], [-2.22, 9.63, 9.4], [-4.44, 8.14, 9.46], [-4.44, 6.39, 11.68], [-2.22, 11.07, 11.68], [-2.22, 9.58, 13.9], [-4.44, 8.1, 13.9], [-4.44, 6.39, 16.13], [-2.22, 11.07, 16.13], [-2.22, 9.58, 18.35], [-4.44, 8.1, 18.35], [-4.44, 6.39, 20.57], [-2.22, 11.07, 20.57], [-2.22, 9.57, 22.8], [-4.49, 8.14, 22.77], [-4.46, 6.32, 24.86], [-2.3, 11.1, 25.0], [-2.23, 9.41, 27.07], [-4.3, 7.65, 27.29], [-4.45, 12.33, 7.77], [2.22, 4.46, 7.02], [2.23, 3.25, 9.4], [0.0, 1.75, 9.46], [0.0, 0.0, 11.68], [2.22, 4.68, 11.68], [2.22, 3.19, 13.9], [0.0, 1.71, 13.9], [0.0, 0.0, 16.13], [2.22, 4.68, 16.13], [2.22, 3.19, 18.35], [0.0, 1.71, 18.35], [0.0, 0.0, 20.57], [2.22, 4.68, 20.57], [2.2, 3.27, 22.85], [0.02, 1.73, 22.72], [4.29, 6.34, 24.82], [2.23, 4.54, 25.22], [-6.69, 8.8, 27.08], [-0.3, 1.76, 26.91], [-0.01, 5.94, 7.77], [-2.23, 4.46, 7.02], [-2.22, 3.25, 9.4], [0.0, 8.14, 9.46], [0.0, 6.39, 11.68], [-2.22, 4.68, 11.68], [-2.22, 3.19, 13.9], [0.0, 8.1, 13.9], [0.0, 6.39, 16.13], [-2.22, 4.68, 16.13], [-2.22, 3.19, 18.35], [0.0, 8.1, 18.35], [0.0, 6.39, 20.57], [-2.22, 4.68, 20.57], [-2.18, 3.19, 22.77], [0.05, 8.1, 22.84], [0.2, 6.49, 25.15], [-2.11, 4.89, 24.82], [-2.25, 3.67, 27.12], [0.16, 8.27, 27.37], [-0.31, 8.58, 46.71], [-4.24, 6.61, 46.71], [-2.27, 7.55, 45.81], [-4.53, 4.39, 45.81], [-0.99, 4.26, 45.64], [0.88, 7.7, 45.64], [-0.12, 6.01, 45.73], [-6.68, 5.92, 45.7], [-2.21, 9.84, 44.72], [-2.42, 5.21, 44.73], [-4.61, 6.93, 44.13], [0.1, 8.3, 44.13], [-2.27, 2.77, 43.09], [-0.08, 5.99, 43.1], [-1.17, 9.18, 43.11], [-3.4, 5.98, 43.1], [-4.59, 4.44, 43.14], [-2.2, 7.51, 43.1], [-2.21, 5.01, 41.95], [-2.45, 10.01, 41.95], [-0.14, 8.57, 41.61], [-4.33, 6.72, 41.6], [-2.28, 7.59, 40.46], [-4.5, 4.38, 40.47], [-1.17, 4.39, 40.46], [1.05, 7.58, 40.46], [-0.19, 6.09, 40.49], [-6.6, 5.88, 40.43], [-2.28, 9.79, 39.27], [-2.41, 5.16, 39.27], [-4.49, 7.0, 39.05], [0.08, 8.42, 39.04], [-2.27, 2.82, 37.85], [-0.05, 6.0, 37.86], [-1.16, 9.2, 37.85], [-3.38, 6.0, 37.85], [-4.62, 4.52, 37.88], [-2.14, 7.49, 37.82], [-2.27, 5.01, 36.66], [-2.4, 9.97, 36.65], [-0.03, 8.61, 36.43], [-4.35, 6.85, 36.43], [-2.26, 7.63, 35.23], [-4.48, 4.42, 35.24], [-1.15, 4.43, 35.24], [1.08, 7.62, 35.24], [-0.16, 6.13, 35.27], [-6.57, 5.92, 35.2], [-2.19, 9.78, 34.09], [-2.44, 5.28, 34.06], [-4.53, 7.06, 33.73], [0.15, 8.4, 33.74], [-2.26, 2.8, 32.61], [-0.07, 6.04, 32.64], [-1.13, 9.25, 32.6], [-3.37, 6.04, 32.58], [-4.62, 4.57, 32.63], [-2.11, 7.53, 32.52], [-2.29, 5.03, 31.44], [-2.4, 10.09, 31.54], [-0.12, 8.69, 31.01], [-4.25, 6.81, 30.96], [-2.12, 7.64, 29.95], [-4.49, 4.52, 29.89], [-1.24, 4.42, 30.11], [-3.25, 10.79, 30.14], [-0.21, 6.08, 30.15], [-6.6, 6.02, 30.04], [-2.17, 10.0, 28.91], [-2.28, 4.84, 28.68], [-4.76, 11.77, 46.71], [0.21, 3.41, 46.71], [2.17, 4.36, 45.81], [-0.09, 1.2, 45.81], [-5.44, 7.45, 45.64], [-3.57, 10.9, 45.64], [-4.57, 9.2, 45.73], [-2.23, 2.73, 45.7], [2.24, 6.64, 44.72], [-6.87, 8.41, 44.73], [-0.17, 3.73, 44.13], [-4.34, 11.49, 44.13], [-6.72, 5.97, 43.09], [-4.52, 9.18, 43.1], [3.27, 5.98, 43.11], [1.05, 2.78, 43.1], [-0.14, 1.24, 43.14], [2.24, 4.32, 43.1], [-6.66, 8.2, 41.95], [2.0, 6.82, 41.95], [-4.59, 11.77, 41.61], [0.12, 3.53, 41.6], [2.16, 4.4, 40.46], [-0.06, 1.19, 40.47], [-5.62, 7.58, 40.46], [-3.39, 10.78, 40.46], [-4.63, 9.29, 40.49], [-2.15, 2.68, 40.43], [2.16, 6.59, 39.27], [-6.86, 8.36, 39.27], [-0.04, 3.8, 39.05], [-4.36, 11.62, 39.04], [-6.72, 6.01, 37.85], [-4.49, 9.19, 37.86], [3.29, 6.01, 37.85], [1.06, 2.81, 37.85], [-0.18, 1.32, 37.88], [2.3, 4.3, 37.82], [-6.71, 8.21, 36.66], [2.05, 6.78, 36.65], [-4.47, 11.81, 36.43], [0.1, 3.65, 36.43], [2.19, 4.44, 35.23], [-0.03, 1.23, 35.24], [-5.59, 7.62, 35.24], [-3.37, 10.82, 35.24], [-4.61, 9.33, 35.27], [-2.13, 2.72, 35.2], [2.27, 6.6, 34.12], [-6.9, 8.46, 34.11], [-0.09, 3.85, 33.75], [-4.28, 11.6, 33.76], [-6.68, 6.06, 32.62], [-4.47, 9.26, 32.64], [3.29, 6.06, 32.65], [1.09, 2.83, 32.62], [-0.17, 1.35, 32.67], [2.34, 4.34, 32.61], [-6.59, 8.25, 31.56], [1.94, 6.86, 31.62], [-4.52, 11.86, 31.08], [0.18, 3.62, 31.05], [2.26, 4.5, 30.08], [-0.04, 1.26, 29.96], [-5.65, 7.78, 30.05], [1.22, 7.51, 30.02], [-4.56, 9.42, 30.16], [-2.05, 2.66, 30.17], [2.42, 6.52, 29.1], [-6.86, 8.74, 29.02]], "largest_force_eV_per_A": 0.04}, "notes_on_the_results": {"warnings": ["r²SCAN inverts InGaSb₂'s bands, at least with spin–orbit coupling, so its shifts are those of its p and s levels at Γ, which were told apart once beforehand. Its edges are less sure for that.", "In the slab of PrAlO₃, the elements' potentials have shifted from the bulk's by amounts that differ by 0.27 eV, and their mean places its edges.", "PrAlO₃'s bare levels, and so the dipole, are those of its partly filled plane, and may be far from a real surface's. So may the line-up, where the crystals hardly bond."]}, "run_times": ["structure search with the learned potential PET-MAD and D3 (200 atoms): 749 s on 16 vCPUs (AMD EPYC).", "r²SCAN+rVV10 potentials and edges of a bulk crystal in our DFT code, 2 runs (4 to 10 atoms): 4 to 10 s each on 16 vCPUs (AMD EPYC).", "HSE06 band edges of a bulk crystal in our DFT code (4 atoms): 6 s on 16 vCPUs (AMD EPYC).", "HSE06 band edges of a bulk crystal in our DFT code (10 atoms): 59 s on 16 vCPUs (AMD EPYC).", "r²SCAN+rVV10 relaxation of a slab in our DFT code, 5 runs (60 to 200 atoms): 52 to 1,031 s each on 16 vCPUs (AMD EPYC, Intel Xeon).", "r²SCAN+rVV10 single point of a slab in our DFT code, 5 runs (60 to 200 atoms): 52 to 519 s each on 16 vCPUs (AMD EPYC, Intel Xeon)."]}